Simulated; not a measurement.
{"material": "I4₁/amd GdVO₄(100) on I4₁/amd YPO₄(100)", "family": "junctions of semiconductors and insulators", "design": {"substrate": "YPO4", "film": "GdVO4", "fit": 1}, "method": "One abrupt interface between two stoichiometric slabs in vacuum, at 0 K, with the film strained to the substrate. Each crystal was relaxed beforehand in r²SCAN+rVV10 in VASP. The learned potential PET-MAD ranked its faces and endings, and with D3 chose the arrangement, and but for a ferromagnet set the film's thinning and inner displacements and each slab's far face, which DFT holds as they are. r²SCAN+rVV10 in our DFT code (PAW, 480 eV, dipole correction) relaxed up to 6 Å on each side of the interface, and the same atoms of each slab alone, for up to three pairs of endings. The values are those of the pair with the highest work of separation less what its two cuts cost in the potential. Band edges are those of the unstrained bulk crystals in HSE06, plus any spin–orbit shift from r²SCAN in VASP, lined up by the atoms' potentials in each slab's middle, and followed to the interface along any field there.", "check_against_measurements": {"summary": "The valence offsets were compared with published measurements on 103 pairs, whatever face was measured, and the conduction offsets on 40, many of them derived from measured gaps. They were 0.91 and 0.93 eV off (root mean square). Half of the valence offsets were within 0.38 eV, but 19 missed by over 1 eV, and the worst by 3.9 eV. Sorted afterwards, those with a face that is said to be made neutral by a partly filled plane, or with a warning of a field, did no better than predicting no change, and those with a gap of over 6 eV were about 1.2 eV off. The work and the dipole are unchecked. About a fifth of the library was added after this comparison: most of its magnets, ordered alloys and semimetals, every crystal of over 24 atoms, and those with Pr, Nd or a noble gas.", "properties": {"valence offset": {"bar": "missed, with a mean error in a change of 0.92 eV, against a bar of 0.35 and 1.76 for predicting no change", "least_change_taken_as_resolved": "0.95 eV"}, "conduction offset": {"bar": "missed, with a mean error in a change of 0.70 eV, against a bar of 0.35 and 1.42 for predicting no change", "least_change_taken_as_resolved": "0.95 eV"}}}, "known_limit": "Where our DFT code holds a lanthanide's 4f shell in the core, it uses pslibrary's PAW files with an added f projector. That projector was set by agreement with VASP, so a repeat in VASP isn't wholly independent.", "warnings": ["The 4f electrons of Gd are held in the core, as for a trivalent atom.", "Nothing tests whether the two crystals would react, or whether this interface could be grown. Other faces, endings or oxygen contents can give very different values."], "substrate": {"formula": "YPO4", "space_group": "I4_1/amd", "lattice_lengths_A": [6.861, 6.861, 6.022], "face": "(100)", "cells_in_the_ending": 1, "outer_planes_before_relaxing": "O₂, Y₂P₂O₄ at 1.2 Å, O₂ at 2.4 Å", "hse06_gap_eV": 7.87, "spin_orbit_coupling_included": true, "bare_ionisation_energy_eV": 8.8, "bare_electron_affinity_eV": 0.93}, "film": {"formula": "GdVO4", "space_group": "I4_1/amd", "lattice_lengths_A": [7.159, 7.159, 6.317], "face": "(100)", "cells_in_the_ending": 1, "outer_planes_before_relaxing": "O₂, Gd₂V₂O₄ at 1.3 Å, O₂ at 2.6 Å", "hse06_gap_eV": 4.46, "spin_orbit_coupling_included": true, "bare_ionisation_energy_eV": 8.89, "bare_electron_affinity_eV": 4.43}, "fit": "1 cell of GdVO₄(100) on 1 of YPO₄(100), with [001] along [001], in 41.3 Å² and 144 atoms; the film is strained by −4.2% and −4.7% in the plane and +2.6% along its normal", "values": {"valence_offset_eV": -0.08, "conduction_offset_eV": -3.49, "work_of_separation_J_per_m2": 1.7, "shortest_distance_across_A": 2.27, "interface_dipole_eV": 0.0, "alignment": "between types I and II, as the two valence edges are nearly level"}, "standard_errors": {}, "definitions": {"valence_offset_eV": "The film's valence edge less the substrate's.", "conduction_offset_eV": "The film's conduction edge less the substrate's.", "work_of_separation_J_per_m2": "The energy to part the interface into two relaxed slabs, with the film still strained.", "shortest_distance_across_A": "The shortest distance between an atom of the substrate and one of the film.", "interface_dipole_eV": "How far joining raises the film's levels against the substrate's, from where a common vacuum level puts them."}, "search": ["the learned potential PET-MAD, with D3's dispersion, relaxed 32 placings, and has a work of separation of 1.67 J/m² for this one", "YPO₄ ends, before relaxing and in one cell of its face, in O₂, Y₂P₂O₄ at 1.2 Å, O₂ at 2.4 Å", "GdVO₄ ends, before relaxing and in one cell of its face, in O₂, Gd₂V₂O₄ at 1.3 Å, O₂ at 2.6 Å", "the potential has no spin, and was given Y in place of Gd"], "other_endings": [], "bonding": "shortest distance across 2.27 Å (O–Y, the film's atom first); contacts within 1.17 times their covalent radii and 0.7 Å of both atoms' shortest: O–Y 4.8 per nm² at 2.27 Å, Gd–O 4.8 per nm² at 2.36 Å", "structure": {"cell_A": [[6.022, 0.0, 0.0], [0.0, 6.861, 0.0], [0.0, 0.0, 56.0]], "symbols": "O O Y Y P P O O O O O O O O Y Y P P O O O O O O O O Y Y P P O O O O O O O O Y Y P P O O O O O O O O Y Y P P O O O O O O O O Y Y P P O O O O O O O O Gd Gd V V O O O O O O O O Gd Gd V V O O O O O O O O Gd Gd V V O O O O O O O O Gd Gd V V O O O O O O O O Gd Gd V V O O O O O O O O Gd Gd V V O O O O O O", "substrate_atoms": 72, "positions_from_the_learned_potential_A": [[5.03, 3.43, 7.28], [5.51, 6.86, 7.28], [1.41, 6.86, 8.52], [3.1, 3.43, 8.52], [0.02, 3.43, 8.4], [4.5, 6.86, 8.4], [1.02, 2.24, 8.39], [3.49, 1.19, 8.39], [1.02, 4.62, 8.38], [3.49, 5.67, 8.38], [5.39, 6.86, 9.69], [5.15, 3.43, 9.69], [2.03, 6.86, 10.7], [2.48, 3.43, 10.7], [4.53, 3.43, 11.9], [6.0, 0.0, 11.9], [3.0, 6.86, 11.9], [1.51, 3.43, 11.9], [3.96, 5.66, 11.91], [0.56, 4.64, 11.91], [3.96, 1.21, 11.9], [0.56, 2.23, 11.91], [2.46, 3.43, 13.11], [2.05, 0.0, 13.11], [5.07, 3.43, 14.14], [5.47, 0.0, 14.14], [1.51, 6.86, 15.34], [3.01, 3.43, 15.34], [0.0, 3.43, 15.34], [4.52, 0.0, 15.34], [0.96, 2.23, 15.34], [3.56, 1.2, 15.34], [0.96, 4.63, 15.34], [3.56, 5.66, 15.34], [5.47, 0.0, 16.54], [5.07, 3.43, 16.54], [2.05, 0.0, 17.57], [2.46, 3.43, 17.57], [4.52, 3.43, 18.77], [0.0, 0.0, 18.77], [3.01, 0.0, 18.77], [1.51, 3.43, 18.77], [3.97, 5.66, 18.77], [0.55, 4.63, 18.77], [3.97, 1.2, 18.77], [0.55, 2.23, 18.77], [2.46, 3.43, 19.98], [2.05, 0.0, 19.98], [5.07, 3.43, 21.0], [5.47, 0.0, 21.0], [1.51, 0.0, 22.22], [3.01, 3.43, 22.22], [6.02, 3.43, 22.21], [4.52, 6.86, 22.21], [0.96, 2.23, 22.21], [3.56, 1.2, 22.21], [0.96, 4.63, 22.2], [3.56, 5.66, 22.2], [5.48, 6.86, 23.41], [5.06, 3.43, 23.41], [2.08, 6.85, 24.45], [2.44, 3.44, 24.45], [4.48, 3.43, 25.65], [0.04, 6.86, 25.65], [3.04, 6.86, 25.66], [1.48, 3.43, 25.66], [4.0, 5.66, 25.66], [0.52, 4.63, 25.66], [4.0, 1.2, 25.64], [0.52, 2.23, 25.64], [2.41, 3.42, 26.87], [2.1, 0.01, 26.87], [1.8, 6.86, 48.72], [2.71, 3.43, 48.72], [4.54, 3.43, 47.34], [6.0, 6.86, 47.34], [2.94, 6.86, 47.52], [1.58, 3.43, 47.52], [4.08, 1.27, 47.59], [0.44, 2.15, 47.58], [4.08, 5.58, 47.58], [0.44, 4.7, 47.57], [2.54, 3.42, 46.1], [1.98, 6.86, 46.1], [4.94, 3.43, 45.13], [5.6, 0.0, 45.13], [1.55, 6.86, 43.81], [2.96, 3.43, 43.81], [5.98, 3.43, 43.79], [4.56, 6.86, 43.79], [1.04, 4.72, 43.78], [3.48, 5.57, 43.78], [1.04, 2.14, 43.78], [3.47, 1.29, 43.78], [5.58, 6.86, 42.46], [4.95, 3.43, 42.46], [1.94, 6.86, 41.49], [2.57, 3.43, 41.49], [4.55, 3.43, 40.14], [5.98, 6.86, 40.14], [2.96, 6.86, 40.14], [1.56, 3.43, 40.14], [4.05, 1.29, 40.14], [0.46, 2.14, 40.14], [4.05, 5.57, 40.14], [0.46, 4.71, 40.14], [2.57, 3.43, 38.79], [1.94, 6.86, 38.79], [4.95, 3.43, 37.82], [5.58, 0.0, 37.82], [1.54, 6.86, 36.47], [2.97, 3.43, 36.47], [5.97, 3.43, 36.47], [4.57, 0.0, 36.47], [1.04, 4.72, 36.47], [3.48, 5.58, 36.47], [1.04, 2.14, 36.46], [3.47, 1.28, 36.47], [5.58, 6.86, 35.12], [4.95, 3.43, 35.12], [1.94, 6.86, 34.14], [2.57, 3.43, 34.14], [4.55, 3.43, 32.82], [5.99, 6.86, 32.82], [2.96, 6.86, 32.8], [1.55, 3.43, 32.8], [4.05, 1.29, 32.8], [0.46, 2.14, 32.8], [4.06, 5.57, 32.82], [0.46, 4.72, 32.81], [2.57, 3.44, 31.46], [1.94, 6.85, 31.46], [4.95, 3.44, 30.53], [5.59, 6.85, 30.53], [1.57, 6.86, 29.17], [2.94, 3.43, 29.18], [5.95, 3.43, 29.19], [4.59, 6.86, 29.19], [1.02, 4.72, 29.18], [3.5, 5.57, 29.17], [1.02, 2.14, 29.21], [3.49, 1.29, 29.21], [5.65, 0.01, 27.86], [4.89, 3.41, 27.87]], "relaxed_positions_A": [[5.03, 3.43, 7.28], [5.51, 6.86, 7.28], [1.41, 6.86, 8.52], [3.1, 3.43, 8.52], [0.02, 3.43, 8.4], [4.5, 6.86, 8.4], [1.02, 2.24, 8.39], [3.49, 1.19, 8.39], [1.02, 4.62, 8.38], [3.49, 5.67, 8.38], [5.39, 6.86, 9.69], [5.15, 3.43, 9.69], [2.03, 6.86, 10.7], [2.48, 3.43, 10.7], [4.53, 3.43, 11.9], [6.0, 0.0, 11.9], [3.0, 6.86, 11.9], [1.51, 3.43, 11.9], [3.96, 5.66, 11.91], [0.56, 4.64, 11.91], [3.96, 1.21, 11.9], [0.56, 2.23, 11.91], [2.46, 3.43, 13.11], [2.05, 0.0, 13.11], [5.07, 3.43, 14.14], [5.47, 0.0, 14.14], [1.51, 6.86, 15.34], [3.01, 3.43, 15.34], [0.0, 3.43, 15.34], [4.52, 0.0, 15.34], [0.96, 2.23, 15.34], [3.56, 1.2, 15.34], [0.96, 4.63, 15.34], [3.56, 5.66, 15.34], [5.47, 0.0, 16.54], [5.07, 3.43, 16.54], [2.05, 0.0, 17.57], [2.46, 3.43, 17.57], [4.52, 3.43, 18.77], [0.0, 0.0, 18.77], [3.01, 0.0, 18.77], [1.51, 3.43, 18.77], [3.97, 5.66, 18.77], [0.55, 4.63, 18.77], [3.97, 1.2, 18.77], [0.55, 2.23, 18.77], [2.46, 3.43, 19.98], [2.05, 0.0, 19.98], [5.07, 3.43, 21.0], [5.47, 0.0, 21.0], [1.51, -0.0, 22.21], [3.01, 3.43, 22.21], [6.02, 3.43, 22.21], [4.52, 6.86, 22.21], [0.96, 2.23, 22.21], [3.56, 1.2, 22.21], [0.96, 4.63, 22.21], [3.56, 5.66, 22.21], [5.48, 6.86, 23.41], [5.06, 3.43, 23.41], [2.08, 6.86, 24.45], [2.44, 3.43, 24.45], [4.47, 3.43, 25.64], [0.04, 6.86, 25.64], [3.04, 6.86, 25.66], [1.48, 3.43, 25.66], [4.0, 5.66, 25.65], [0.52, 4.63, 25.65], [4.0, 1.2, 25.65], [0.52, 2.23, 25.65], [2.41, 3.42, 26.88], [2.11, 0.0, 26.87], [1.8, 6.86, 48.79], [2.71, 3.43, 48.79], [4.54, 3.43, 47.41], [6.0, 6.86, 47.41], [2.94, 6.86, 47.59], [1.58, 3.43, 47.59], [4.08, 1.27, 47.66], [0.44, 2.15, 47.65], [4.08, 5.58, 47.65], [0.44, 4.7, 47.64], [2.54, 3.42, 46.17], [1.98, 6.86, 46.17], [4.94, 3.43, 45.2], [5.6, 0.0, 45.2], [1.55, 6.86, 43.88], [2.96, 3.43, 43.88], [5.98, 3.43, 43.86], [4.56, 6.86, 43.86], [1.04, 4.72, 43.85], [3.48, 5.57, 43.85], [1.04, 2.14, 43.84], [3.47, 1.29, 43.85], [5.58, 6.86, 42.53], [4.96, 3.43, 42.53], [1.94, 6.86, 41.56], [2.57, 3.43, 41.56], [4.56, 3.43, 40.21], [5.98, 6.86, 40.21], [2.96, 6.86, 40.21], [1.56, 3.43, 40.21], [4.05, 1.29, 40.21], [0.47, 2.14, 40.21], [4.05, 5.57, 40.21], [0.46, 4.71, 40.21], [2.57, 3.43, 38.86], [1.94, 6.86, 38.86], [4.95, 3.43, 37.89], [5.58, 0.0, 37.89], [1.54, 6.86, 36.54], [2.97, 3.43, 36.54], [5.97, 3.43, 36.54], [4.57, 0.0, 36.54], [1.04, 4.72, 36.54], [3.48, 5.58, 36.54], [1.04, 2.14, 36.53], [3.47, 1.28, 36.53], [5.58, 6.86, 35.18], [4.96, 3.43, 35.19], [1.94, 6.86, 34.21], [2.57, 3.43, 34.21], [4.56, 3.43, 32.87], [5.97, 6.86, 32.87], [2.95, 6.86, 32.86], [1.57, 3.43, 32.86], [4.03, 1.29, 32.86], [0.48, 2.14, 32.86], [4.04, 5.57, 32.86], [0.48, 4.72, 32.86], [2.58, 3.44, 31.51], [1.94, 6.85, 31.51], [4.94, 3.44, 30.56], [5.6, 6.85, 30.56], [1.59, 6.86, 29.18], [2.93, 3.43, 29.18], [5.93, 3.43, 29.2], [4.61, 6.86, 29.2], [1.0, 4.72, 29.21], [3.52, 5.57, 29.21], [1.0, 2.14, 29.23], [3.52, 1.29, 29.23], [5.65, 0.01, 27.87], [4.89, 3.42, 27.87]], "largest_force_eV_per_A": 0.035}, "notes_on_the_results": {"warnings": ["In the slab of GdVO₄, the elements' potentials have shifted from the bulk's by amounts that differ by 0.65 eV, and their mean places its edges."]}, "run_times": ["structure search with the learned potential PET-MAD and D3 (144 atoms): 320 s on 16 vCPUs (AMD EPYC).", "r²SCAN+rVV10 potentials and edges of a bulk crystal in our DFT code (12 atoms): 15 s on 16 vCPUs (Intel Xeon).", "HSE06 band edges of a bulk crystal in our DFT code (12 atoms): 9 s on 16 vCPUs (AMD EPYC).", "r²SCAN+rVV10 potentials and edges of a bulk crystal in our DFT code (12 atoms): 6 s on 16 vCPUs (AMD EPYC).", "HSE06 band edges of a bulk crystal in our DFT code (12 atoms): 31 s on 16 vCPUs (AMD EPYC).", "r²SCAN+rVV10 relaxation of a slab in our DFT code, 2 runs (72 to 144 atoms): 156 to 1,661 s each on 16 vCPUs (AMD EPYC).", "r²SCAN+rVV10 single point of a slab in our DFT code, 2 runs (72 to 144 atoms): 92 to 866 s each on 16 vCPUs (AMD EPYC).", "r²SCAN+rVV10 relaxation of a slab in our DFT code (72 atoms): 42 s on 16 vCPUs (AMD EPYC).", "r²SCAN+rVV10 single point of a slab in our DFT code (72 atoms): 27 s on 16 vCPUs (AMD EPYC)."]}